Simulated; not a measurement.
{"property": "how strain changes a point defect's energies", "host": "monoclinic HfO2", "formula": "HfO2", "defect": "Sn on a site of Hf", "symbol": "Sn_Hf", "method": "Plane-wave PAW DFT, in a supercell of 144 sites with one k-point away from Γ, Gaussian smearing of 0.01 eV and no symmetry, at 0 K and without vibrations, dispersion or spin–orbit coupling. Each charge starts from its own lowest site, structure and spin, which a search of many sites, rebonded shapes and random moves had found in r²SCAN and HSE06, without strain and with an older build. HSE06 relaxed the atoms to 0.005 eV/Å without strain, and to 0.01 at each strain of the series. DD-r²SCAN, r²SCAN and HSEsol each moved the atoms again, without strain. Each method has its own lattice and elastic constants, and its cutoff's middle is 510 eV in HSE06, 570 eV in DD-r²SCAN, 570 eV in r²SCAN and 570 eV in HSEsol. DD-r²SCAN is a dielectric-dependent global hybrid on r²SCAN, whose 22.0% of exact exchange is the inverse of r²SCAN's optical permittivity. Each relaxed cell was searched for lower electronic states, with an open shell's net spin held. A strained one starts from the unstrained structure and magnetic order, so another form may come lower under strain. Dipoles come from the stress less the perfect supercell's, averaged over the defect's own symmetry. Charged formation energies have Kumagai and Oba's correction, with r²SCAN's static permittivity and its slope in the strain. Their dipoles take the band edge's own slope, in place of the program's estimated offset.", "known_error": "Against measurements, and as a share of their mean size, HSE06 missed the volumes of 12 dopants in Si, Ge, GaAs and diamond by 20% on average, the pressure shifts of 16 levels in Si, Ge, GaAs and InP by 19%, and the traceless dipoles of 6 defects in Si and diamond by 26%, with every clear sign right. Most of those levels' shifts are largely the band's own. No other host was checked, and so no oxide or nitride.", "definitions": "Strain and stress are positive in tension. The conventional cell's a lies along x and its b in the plane of x and y, and tensors are listed as xx, yy, zz, yz, xz and xy. The elastic dipole is minus the formation energy's slope in the strain, with the atoms' chemical potentials fixed. The relaxation volume is that energy's slope in the pressure, where 1 Å³ is 6.24 meV/GPa. It's the crystal's change of volume at a fixed number of sites. An atom's listed neighbours are only its nearest, and may leave out bonds that are over about a tenth longer. A charged defect's values depend on where its electrons go, and have the Fermi level tied to the valence band's top unless they name the conduction band. Where a strain splits either edge, dipoles and slopes take its mean, while the series takes the highest valence state and the lowest conduction one. Under biaxial strain the crystal is a film on the named plane with a free face, and under uniaxial stress a bar along the named direction with free sides, both by linear elasticity. The values hold only for the printed form and its copies under the host's symmetry. Any form on an unlike site or along an unlike bond wasn't strained, though it can lie close in energy and have slopes of the other sign.", "notes": ["All the methods share a supercell and k-point that needn't have the host's symmetry. Where an unpaired electron has nearly equal orbitals to choose from, that can pick one or turn the dipole.", "r²SCAN has no value for the charge +1, since a carrier spread over the supercell.", "At a biaxial strain of -2% in HSE06, the charge -2 may have changed its form, as an atom moved 0.22 Å and its energy is 15 meV higher than the stresses account for."], "host_crystal": {"space_group": "P2_1/c", "a_b_c_Å": {"HSE06": [5.127, 5.174, 5.302], "DD-r²SCAN": [5.102, 5.164, 5.274], "r²SCAN": [5.113, 5.182, 5.295], "HSEsol": [5.083, 5.153, 5.247]}, "β_in_HSE06_degrees": 99.6, "volume_per_atom_Å3": {"HSE06": 11.56, "DD-r²SCAN": 11.42, "r²SCAN": 11.53, "HSEsol": 11.3}, "bulk_modulus_GPa": {"HSE06": 209, "DD-r²SCAN": 202, "r²SCAN": 195, "HSEsol": 197}, "elastic_constants_in_HSE06_GPa": {"C11": 358, "C12": 180, "C13": 107, "C15": 45, "C22": 421, "C23": 174, "C25": -9, "C33": 305, "C35": 2, "C44": 97, "C46": -11, "C55": 101, "C66": 141}, "band_gap_eV": {"HSE06": 5.72, "DD-r²SCAN": 6.59, "r²SCAN": 4.59, "HSEsol": 5.64}, "gap_under_pressure_meV_per_GPa": {"HSE06": 0.4, "DD-r²SCAN": 7.8, "r²SCAN": 5.4, "HSEsol": 11.3}, "dipole_to_add_per_unit_charge_for_the_conduction_band_in_HSE06_eV": [0.9, 1.7, -2.1, 0.0, -2.7, 0.0]}, "states": [{"charge": 1, "net_spin_μB": 1, "structure_in_HSE06": {"point_group_within_0.04_Å": "1", "in_words": "One Sn has 6 O at 2.03 to 2.16 Å and 1 O at 2.33 Å, and lies on a site of Hf, which in the perfect crystal has 7 neighbours at a mean 2.15 Å. The largest moments, in μB, are 0.74 on O.", "nearest_atoms_Å": ["Sn 0.00 0.00 0.00", "O -1.77 -0.96 -0.21", "O 0.62 -1.33 1.45", "O -0.82 0.83 -1.74", "O 1.05 -1.44 -1.14", "O 1.51 1.19 -0.88", "O -1.29 1.52 0.82", "O 1.04 1.18 1.72"]}, "Bader_charges_and_volumes_in_HSE06": "Sn +2.63 e and 9.7 Å³; the perfect host's Hf +2.77 e and 9.8 Å³; the perfect host's O -1.39 e and 12.5 Å³", "elastic_dipole_eV": {"HSE06": [0.9, 0.6, 2.5, 1.6, 1.5, -0.9], "DD-r²SCAN": [0.0, 0.6, 1.6, 1.6, 1.5, -1.5], "HSEsol": [0.2, 0.6, 0.8, 1.3, 1.6, -0.9]}, "relaxation_volume_Å3": {"HSE06": 1.0, "DD-r²SCAN": 0.4, "HSEsol": 0.1}, "relaxation_volume_with_the_Fermi_level_at_the_conduction_band_Å3": {"HSE06": 1.1, "DD-r²SCAN": 1.6, "HSEsol": 1.9}, "slopes_of_the_formation_energy": {"meV_per_%_of_biaxial_strain": {"(0 0 1)": {"HSE06": 14, "DD-r²SCAN": 14, "HSEsol": 4}}, "meV_per_%_of_strain_under_uniaxial_stress": {"[1 0 0]": {"HSE06": 4, "DD-r²SCAN": 12, "HSEsol": 10}}}}, {"charge": 0, "net_spin_μB": 0, "structure_in_HSE06": {"point_group_within_0.1_Å": "1", "in_words": "One Sn has 6 O at 2.03 to 2.20 Å and 1 O at 2.40 Å, and lies on a site of Hf, which in the perfect crystal has 7 neighbours at a mean 2.15 Å.", "nearest_atoms_Å": ["Sn 0.00 0.00 0.00", "O -1.71 -1.06 -0.26", "O -1.12 1.51 0.78", "O 0.68 -1.37 1.43", "O -0.73 0.70 -1.85", "O 1.57 1.12 -0.89", "O 1.11 -1.50 -1.15", "O 1.20 1.13 1.74"]}, "Bader_charges_and_volumes_in_HSE06": "Sn +2.62 e and 9.8 Å³", "elastic_dipole_eV": {"HSE06": [0.0, -1.6, 1.2, 0.4, 1.4, 1.5], "DD-r²SCAN": [-0.3, -2.1, 0.9, 0.3, 1.3, 1.5], "r²SCAN": [0.4, -1.0, 1.2, 0.2, 1.3, 1.2], "HSEsol": [-0.1, -1.6, 0.9, 0.2, 1.2, 1.3]}, "relaxation_volume_Å3": {"HSE06": 0.1, "DD-r²SCAN": -0.1, "r²SCAN": 0.4, "HSEsol": 0.0}, "slopes_of_the_formation_energy": {"meV_per_%_of_biaxial_strain": {"(0 0 1)": {"HSE06": 32, "DD-r²SCAN": 36, "r²SCAN": 21, "HSEsol": 28}}, "meV_per_%_of_strain_under_uniaxial_stress": {"[1 0 0]": {"HSE06": 2, "DD-r²SCAN": 2, "r²SCAN": -1, "HSEsol": 1}}}}, {"charge": -2, "net_spin_μB": 0, "structure_in_HSE06": {"point_group_within_0.1_Å": "1", "in_words": "One Sn has 3 O at 2.13 to 2.25 Å and 2 O at 2.48 to 2.54 Å, and lies on a site of Hf, which in the perfect crystal has 7 neighbours at a mean 2.15 Å. The host's other largest moves are O by 0.32 Å and O by 0.30 Å.", "nearest_atoms_Å": ["Sn 0.00 0.00 0.00", "O -1.83 -1.04 -0.32", "O -1.08 1.69 0.77", "O -0.67 0.73 -2.02", "O 0.93 -1.61 1.63", "O 1.42 -1.68 -1.29", "O 1.90 1.29 -1.14"]}, "Bader_charges_and_volumes_in_HSE06": "Sn +1.55 e and 15.8 Å³", "elastic_dipole_eV": {"HSE06": [25.6, 17.6, 15.4, 0.3, 0.8, -1.7], "DD-r²SCAN": [27.2, 18.1, 17.4, 0.4, 0.9, -1.7], "r²SCAN": [25.5, 17.2, 15.8, 0.4, 1.0, -1.7], "HSEsol": [26.8, 17.2, 17.6, 0.4, 0.7, -1.6]}, "relaxation_volume_Å3": {"HSE06": 15.1, "DD-r²SCAN": 16.9, "r²SCAN": 16.2, "HSEsol": 17.3}, "relaxation_volume_with_the_Fermi_level_at_the_conduction_band_Å3": {"HSE06": 15.0, "DD-r²SCAN": 14.4, "r²SCAN": 14.5, "HSEsol": 13.7}, "slopes_of_the_formation_energy": {"meV_per_%_of_biaxial_strain": {"(0 0 1)": {"HSE06": -288, "DD-r²SCAN": -284, "r²SCAN": -273, "HSEsol": -273}}, "meV_per_%_of_strain_under_uniaxial_stress": {"[1 0 0]": {"HSE06": -165, "DD-r²SCAN": -183, "r²SCAN": -169, "HSEsol": -183}}}}], "levels": [{"transition": "(+1/0)", "above_the_valence_band_eV": {"HSE06": 0.18, "DD-r²SCAN": 0.64, "HSEsol": 0.12}, "growth_of_its_distance_from_the_valence_band_meV_per_GPa": {"HSE06": -6, "DD-r²SCAN": -3, "HSEsol": 0}, "growth_of_its_distance_from_the_conduction_band_meV_per_GPa": {"HSE06": 6, "DD-r²SCAN": 11, "HSEsol": 12}}, {"transition": "(0/-2)", "above_the_valence_band_eV": {"HSE06": 4.54, "DD-r²SCAN": 5.22, "r²SCAN": 3.82, "HSEsol": 4.67}, "growth_of_its_distance_from_the_valence_band_meV_per_GPa": {"HSE06": 47, "DD-r²SCAN": 53, "r²SCAN": 49, "HSEsol": 54}, "growth_of_its_distance_from_the_conduction_band_meV_per_GPa": {"HSE06": -46, "DD-r²SCAN": -45, "r²SCAN": -44, "HSEsol": -43}}], "agreement_of_the_methods": "Each of the defect's volumes and slopes has 3 to 4 methods. Of the 13 that aren't close to zero, they agree on every sign, and their range is a median 40% of the largest size. They agree on the order of the charges' volumes.", "series_in_HSE06": {"hydrostatic_pressure": {"volume_change_%": [-1.5, 0.0, 1.5], "pressure_GPa": [3.05, 0.0, -3.16], "band_gap_eV": [5.732, 5.718, 5.723], "charge_+1": {"change_in_formation_energy_meV": [12, 0, -28], "the_same_at_the_conduction_band_meV": [26, 0, -23], "mean_distance_from_Sn_to_its_6_nearest_O_Å": [2.093, 2.098, 2.103]}, "charge_0": {"change_in_formation_energy_meV": [1, 0, -4], "mean_distance_from_Sn_to_its_6_nearest_O_Å": [2.095, 2.101, 2.106]}, "charge_-2": {"change_in_formation_energy_meV": [306, 0, -286], "mean_distance_from_Sn_to_its_3_nearest_O_Å": [2.177, 2.176, 2.179]}, "(+1/0)_above_the_valence_band_eV": [0.172, 0.183, 0.206], "(0/-2)_above_the_valence_band_eV": [4.69, 4.538, 4.397]}, "biaxial_strain_on_(0 0 1)": {"strain_%": [-2.0, -1.0, 0.0, 1.0, 2.0], "stress_GPa": [-8.91, -4.41, 0.0, 4.24, 8.28], "volume_change_per_unit_strain": 1.08, "band_gap_eV": [5.882, 5.782, 5.718, 5.67, 5.63], "rise_of_the_valence_top_beyond_its_mean_slope_meV": [-37, -8, 0, -7, -28], "charge_+1": {"change_in_formation_energy_meV": [-78, -25, 0, 4, -11], "the_same_at_the_conduction_band_meV": [86, 39, 0, -45, -99], "mean_distance_from_Sn_to_its_6_nearest_O_Å": [2.072, 2.085, 2.098, 2.111, 2.124]}, "charge_0": {"change_in_formation_energy_meV": [-81, -36, 0, 28, 48], "mean_distance_from_Sn_to_its_6_nearest_O_Å": [2.075, 2.088, 2.101, 2.113, 2.127]}, "charge_-2": {"change_in_formation_energy_meV": [526, 284, 0, -289, -574], "mean_distance_from_Sn_to_its_3_nearest_O_Å": [2.142, 2.163, 2.176, 2.186, 2.194]}, "(+1/0)_above_the_valence_band_eV": [0.181, 0.172, 0.183, 0.208, 0.242], "(0/-2)_above_the_valence_band_eV": [4.841, 4.697, 4.538, 4.379, 4.227]}, "uniaxial_stress_along_[1 0 0]": {"strain_%": [-1.0, 0.0, 1.0], "stress_GPa": [-2.48, 0.0, 2.59], "volume_change_per_unit_strain": 0.49, "band_gap_eV": [5.737, 5.718, 5.7], "charge_+1": {"change_in_formation_energy_meV": [-6, 0, 1], "the_same_at_the_conduction_band_meV": [12, 0, -17], "mean_distance_from_Sn_to_its_6_nearest_O_Å": [2.096, 2.098, 2.101]}, "charge_0": {"change_in_formation_energy_meV": [-2, 0, 2], "mean_distance_from_Sn_to_its_6_nearest_O_Å": [2.099, 2.101, 2.102]}, "charge_-2": {"change_in_formation_energy_meV": [163, 0, -168], "mean_distance_from_Sn_to_its_3_nearest_O_Å": [2.179, 2.176, 2.174]}, "(+1/0)_above_the_valence_band_eV": [0.188, 0.183, 0.184], "(0/-2)_above_the_valence_band_eV": [4.62, 4.538, 4.453]}}, "run_times": ["HSE06 relaxation and search for lower states of the perfect supercell, in the DFT code (144 atoms): 42 s on one H200.", "HSE06 relaxation and search for lower states, in the DFT code, 3 runs (144 atoms): 48 to 54 s each on one H200.", "HSE06 relaxations and searches for lower states under strain of the perfect supercell, in the DFT code, 2 runs (144 atoms): 76 to 92 s each on one H200.", "HSE06 relaxations and searches for lower states under strain of the perfect supercell, in the DFT code (144 atoms): 138 s on one H100.", "HSE06 relaxations and searches for lower states under strain, in the DFT code, 3 runs (144 atoms): 282 to 325 s each on one H200.", "DD-r²SCAN relaxation and search for lower states of the perfect supercell, in the DFT code (144 atoms): 56 s on one H200.", "DD-r²SCAN relaxation and search for lower states, in the DFT code, 3 runs (144 atoms): 56 to 77 s each on one H200.", "r²SCAN relaxation and search for lower states of the perfect supercell, in the DFT code (144 atoms): 178 s on 16 vCPUs (AMD EPYC).", "r²SCAN relaxation and search for lower states, in the DFT code, 3 runs (144 atoms): 220 to 477 s each on 16 vCPUs (AMD EPYC).", "HSEsol relaxation and search for lower states of the perfect supercell, in the DFT code (144 atoms): 58 s on one H100.", "HSEsol relaxation and search for lower states, in the DFT code, 3 runs (144 atoms): 60 to 73 s each on one H200."]}